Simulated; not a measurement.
{"property": "nucleation of a metal on a surface: a small cluster, flat against heaped", "metal": "Au", "atoms": 3, "substrate": "bare GaAs(110)", "series": ["Au clusters on bare GaAs(110), by the number of atoms", "Clusters of 3 atoms on bare GaAs(110), by the metal", "Clusters of 3 Au atoms, by the substrate"], "slab": "The slab was cut from the bulk crystal, with 5 atomic layers and a bare, relaxed back. The lowest 2 are held. Its cell has 60 atoms.", "method": "Plane-wave PAW DFT, with a dipole correction, a 2×2 k-mesh shifted off Γ and 0.03 eV of Gaussian smearing, from which the energies are extrapolated to none. r²SCAN+rVV10 (cutoff 450 eV) chose the structures. PBEsol (420 eV) and rev-vdW-DF2 (420 eV) relaxed those again wherever they give a value, with no wider search. All are on r²SCAN+rVV10's lattice. In the DFT code each final energy had a search for lower electronic states with collinear spins, which doesn't try every magnetic order. There is no spin–orbit, zero-point or thermal term, and no vibrations were calculated. The free atom is in each method's lowest state, which needn't be the real atom's.", "search": "The learned potentials PET-MAD-S v1.6.0 and PET-OMat-S v1.0.0 (with D3) and a third one relaxed 370 random, grown and altered starts, and any that split or came within 4.3 Å of its periodic image was dropped. r²SCAN+rVV10 at 450 eV on a 1×1 k-mesh shifted off Γ began to relax 15 of their low structures, and went on with 6, of which 4 had the full settings. A potential also chose some of the relaxations' steps, but every structure here ends on DFT's own forces (at most 0.06 eV/Å, or 0.08 in the other relaxed methods).", "definitions": "A cluster is heaped if an atom sits on top of others, or stands over 1.2 Å above one and clearly further from the slab, so an upright one counts. Any other is called flat, and can be tilted, puckered or even three-dimensional. Either may be a saddle. One under which a bond of the slab has parted counts apart, as reacted. Reactions, alloying and defects weren't searched for. But for their difference, the energies are of the lower of flat and heaped, and a positive binding is a gain.", "known_errors": "This method missed our own marks against measurements. In r²SCAN+rVV10, dimers' binding on metals had a median error of 47% (0.09 eV; always guessing the measured median gives 34%), too strong in 6 of 14, with the right sign in 10 of 11 changes over 0.1 eV. Lone atoms' binding, nearly all on metals, had a median error of 26% (0.53 eV; always guessing the measured median gives 15%), too strong in 21 of 26, with the right sign in 48 of 62 changes over 0.1 eV. Whether the flat cluster of six is the lower gave the observed wetting in 50 of 59 pairs, and wrongly said 'wets' in 9 and 'does not wet' in 0, while guessing that metals alone are wetted gets 50. No nitride, silica or passivated face was among these. A search of twice the effort from another seed, on 25 random pairs of this sort, ended over 0.1 eV lower for 8 of 129 structures and as much higher for 1 (by at most 1.2 eV, or 11% of that one's binding against free atoms). It found 6 forms that the first hadn't, and missed 3. With a denser mesh (and a metal one layer thicker) or a wider sheet, the binding per atom of 12 clusters of four against free atoms moved by at most 0.09 eV (2%). Heaped less flat moved by at most 0.11 eV (10% of its mean size), but for one case whose new search missed the lowest heap, by 2.0 eV.", "energies_eV": {"heaped less flat, for the whole cluster (positive if flat is lower)": {"r²SCAN+rVV10": 1.57, "PBEsol": 1.66, "rev-vdW-DF2": 1.45}, "binding per atom, against lone adatoms": {"r²SCAN+rVV10": 0.58, "PBEsol": 0.61, "rev-vdW-DF2": 0.52}, "binding of the last atom, against a lone adatom": {"r²SCAN+rVV10": 0.78, "PBEsol": 0.74, "rev-vdW-DF2": 0.65}, "energy per atom over the bulk metal": {"r²SCAN+rVV10": 0.77, "PBEsol": 0.62, "rev-vdW-DF2": 0.61}, "binding per atom, against free atoms": {"r²SCAN+rVV10": 3.05, "PBEsol": 3.12, "rev-vdW-DF2": 2.76}}, "agreement_on_the_sign": {"heaped less flat, for the whole cluster (positive if flat is lower)": "all 3 methods agree", "binding per atom, against lone adatoms": "all 3 methods agree"}, "structures_in_r²SCAN+rVV10": {"surface_cell_ang": [[11.98, 0.0], [0.0, 11.3]], "flat": {"shape": "a line", "raised_atoms": 0, "distances_between_neighbours_ang": [2.67, 2.67], "each_atom's_nearest_in_the_slab_ang": ["Ga 2.52, As 2.55", "As 2.74, Ga 2.75, Ga 2.75, As 2.99", "Ga 2.53, As 2.55"], "heights_over_the_clean_slab's_highest_atom_but_H_ang": [0.9, 0.83, 0.9], "largest_move_of_a_slab_atom_but_H_ang": 0.5, "bader_charge_e": -0.64, "atoms'_Hirshfeld_moments_muB": [0.0, 0.2, 0.0], "moment_of_the_cell_muB": 1.0, "highest_filled_and_lowest_empty_level_on_the_mesh_from_the_vacuum_eV": [-5.14, -4.88], "binding_within_the_cluster_lifted_off_and_frozen_eV": 3.76, "binding_of_that_frozen_cluster_to_the_slab_eV": 5.39, "distance_to_its_periodic_image_ang": 6.8, "atoms_from_its_middle_ang": ["Au 2.59 -0.21 0.03", "Au 0.00 0.44 -0.05", "Au -2.58 -0.23 0.02"], "nearest_slab_atoms_ang": ["Ga 2.01 1.95 -1.16", "Ga -2.02 1.93 -1.17", "As -3.96 -2.15 -0.93", "As 3.95 -2.15 -0.91", "As 0.00 -2.14 -0.97", "As 0.00 3.34 -0.75", "As 2.00 0.52 -3.18", "As -1.99 0.51 -3.19"]}, "heaped": {"shape": "planar", "raised_atoms": 1, "distances_between_neighbours_ang": [2.56, 2.72, 2.73], "each_atom's_nearest_in_the_slab_ang": ["As 2.45, Ga 2.68", "Ga 4.31", "As 2.48, Ga 2.70"], "heights_over_the_clean_slab's_highest_atom_but_H_ang": [1.93, 3.71, 1.11], "largest_move_of_a_slab_atom_but_H_ang": 0.56, "bader_charge_e": -0.4, "atoms'_Hirshfeld_moments_muB": [0.1, 0.2, 0.1], "moment_of_the_cell_muB": 1.0, "highest_filled_and_lowest_empty_level_on_the_mesh_from_the_vacuum_eV": [-4.65, -4.29], "binding_within_the_cluster_lifted_off_and_frozen_eV": 3.97, "binding_of_that_frozen_cluster_to_the_slab_eV": 3.61, "distance_to_its_periodic_image_ang": 8.8, "atoms_from_its_middle_ang": ["Au -0.25 1.45 -0.32", "Au 0.21 -0.32 1.46", "Au 0.05 -1.13 -1.14"], "nearest_slab_atoms_ang": ["As -0.88 2.46 -2.46", "As -0.72 -3.15 -2.36", "Ga 1.10 0.90 -2.57"]}}, "lone_adatom": {"binding_against_the_free_atom_eV": {"r²SCAN+rVV10": 2.47, "PBEsol": 2.51, "rev-vdW-DF2": 2.25}, "in_r²SCAN+rVV10": {"each_atom's_nearest_in_the_slab_ang": ["As 2.51, Ga 2.53"], "heights_over_the_clean_slab's_highest_atom_but_H_ang": [0.71], "largest_move_of_a_slab_atom_but_H_ang": 0.42, "bader_charge_e": -0.29, "atoms'_Hirshfeld_moments_muB": [0.3], "moment_of_the_cell_muB": 1.0, "highest_filled_and_lowest_empty_level_on_the_mesh_from_the_vacuum_eV": [-5.21, -4.7]}}, "free_atom's_unpaired_electrons": {"r²SCAN+rVV10": 1.0, "PBEsol": 1.0, "rev-vdW-DF2": 1.0, "HSE06+D3(BJ)": 1.0}, "bulk_metal_cohesive_energy_eV": {"r²SCAN+rVV10": 3.82, "PBEsol": 3.73, "rev-vdW-DF2": 3.37}, "clean_slab_in_r²SCAN+rVV10": {"band_edges_from_the_vacuum_on_a_2x2_mesh_through_Gamma_eV": [-5.17, -4.16]}, "other_runs": "Those of the lone adatom, the clean slab and the other references are in this pair's record of two atoms, and each smaller cluster's in its own.", "run_times": ["relaxations with a learned potential, and not DFT, 4 runs (63 atoms): 1 to 11 s each on one shared H100.", "search for a cluster's structures on the learned potential PET-MAD-S v1.6.0 (63 atoms): 269 s on 8 vCPUs (AMD EPYC).", "search for a cluster's structures on the learned potential PET-OMat-S v1.0.0 (63 atoms): 288 s on 8 vCPUs (AMD EPYC).", "r²SCAN+rVV10 points of a first look at a cluster, in the DFT code, 7 runs (63 atoms): 71 to 526 s each on 8 vCPUs (AMD EPYC, AMD EPYC 9755, Intel Xeon).", "r²SCAN+rVV10 points of a first look at a cluster (first steps chosen on PET-MAD-S v1.6.0, corrected to them), in the DFT code, 4 runs (63 atoms): 104 to 260 s each on 8 vCPUs (AMD EPYC, AMD EPYC 9755).", "r²SCAN+rVV10 points of a first look at a cluster (first steps chosen on PET-OMat-S v1.0.0, corrected to them), in the DFT code, 4 runs (63 atoms): 120 to 330 s each on 8 vCPUs (AMD EPYC, AMD EPYC 9755, Intel Xeon).", "r²SCAN+rVV10 points that relax a cluster (first steps chosen on PET-MAD-S v1.6.0, corrected to them), in the DFT code, 3 runs (63 atoms): 229 to 681 s each on 8 vCPUs (AMD EPYC 9755).", "r²SCAN+rVV10 points that relax a cluster (first steps chosen on PET-OMat-S v1.0.0, corrected to them), in the DFT code (63 atoms): 524 s on 8 vCPUs (AMD EPYC 9755).", "r²SCAN+rVV10 points that relax a cluster, with the search for lower states (first steps chosen on PET-MAD-S v1.6.0, corrected to them), in the DFT code, 2 runs (63 atoms): 237 to 1,227 s each on 16 vCPUs (AMD EPYC, Intel Xeon).", "r²SCAN+rVV10 points that relax a cluster, with the search for lower states, in the DFT code, 2 runs (63 atoms): 569 to 818 s each on 16 vCPUs (AMD EPYC, Intel Xeon).", "PBEsol points that relax a cluster, with the search for lower states (first steps chosen on PET-MAD-S v1.6.0, corrected to them), in the DFT code (63 atoms): 305 s on 16 vCPUs (AMD EPYC).", "rev-vdW-DF2 points that relax a cluster, with the search for lower states (first steps chosen on PET-MAD-S v1.6.0, corrected to them), in the DFT code (63 atoms): 578 s on 16 vCPUs (AMD EPYC).", "r²SCAN+rVV10 single points of a cluster lifted off its slab, with the search for lower states, in the DFT code, 2 runs (3 atoms): 89 to 91 s each on 8 vCPUs (AMD EPYC 9755).", "PBEsol points that relax a cluster, with the search for lower states, in the DFT code (63 atoms): 610 s on 16 vCPUs (AMD EPYC).", "rev-vdW-DF2 points that relax a cluster, with the search for lower states, in the DFT code (63 atoms): 1,275 s on 16 vCPUs (Intel Xeon)."]}